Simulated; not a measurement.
{"material": "Pbcn Rh₂S₃(100) on Pnma YCuS₂(100)", "family": "junctions of semiconductors and insulators", "design": {"substrate": "YCuS2", "film": "Rh2S3", "fit": 1}, "method": "One abrupt interface between two stoichiometric slabs in vacuum, at 0 K, with the film strained to the substrate. Indices are on the axes of each space group's standard setting. Each crystal was relaxed beforehand in r²SCAN+rVV10 in VASP. The learned potential PET-MAD ranked its faces and endings, and with D3 chose the arrangement, and but for magnetic metals and some other magnets set the film's thinning and inner displacements and each slab's far face, which DFT holds as they are. r²SCAN+rVV10 in our DFT code (PAW, 480 eV, dipole correction) relaxed up to 6 Å on each side of the interface, and the same atoms of each slab alone, for up to three pairs of endings. The values are those of the pair with the highest work of separation less the cost of its two cuts, which is the potential's less what the bare slabs gain in DFT. Band edges are those of the unstrained bulk crystals in HSE06, plus any spin–orbit shift from r²SCAN in VASP, lined up by the atoms' potentials in each slab's middle, and followed to the interface along any field there.", "check_against_measurements": {"summary": "The valence offsets were compared with published measurements on 103 pairs, whatever face was measured, and the conduction offsets on 40, many of them derived from measured gaps. They were 0.91 and 0.93 eV off (root mean square). Half of the valence offsets were within 0.38 eV, but 19 missed by over 1 eV, and the worst by 3.9 eV. Sorted afterwards, those with a face that is said to be made neutral by a partly filled plane, or with a warning of a field, did no better than predicting no change, and those with a gap of over 6 eV were about 1.2 eV off. The work and the dipole are unchecked. About a fifth of the library was added after this comparison: most of its magnets, ordered alloys and semimetals, every crystal of over 24 atoms, and those with Pr, Nd or a noble gas.", "properties": {"valence offset": {"bar": "missed, with a mean error in a change of 0.92 eV, against a bar of 0.35 and 1.76 for predicting no change", "least_change_taken_as_resolved": "0.95 eV"}, "conduction offset": {"bar": "missed, with a mean error in a change of 0.70 eV, against a bar of 0.35 and 1.42 for predicting no change", "least_change_taken_as_resolved": "0.95 eV"}}}, "warnings": ["Nothing tests how far the two crystals would react in time, or whether this interface could be grown. Other faces, endings or oxygen contents can give very different values."], "caution": "Some of these results are doubtful; see the notes after them.", "substrate": {"formula": "YCuS2", "space_group": "Pnma", "lattice_lengths_A": [13.398, 3.93, 6.229], "face": "(100)", "cells_in_the_ending": 1, "outer_planes_before_relaxing": "S, Y at 0.9 Å, CuS at 2.2 Å", "on_the_relaxed_bare_face": "each element's outermost atom lies at a depth of 0.0 Å for S, 1.1 Å for Y and 2.1 Å for Cu", "hse06_gap_eV": 2.65, "r2scan_rvv10_gap_without_spin_orbit_coupling_eV": 1.89, "spin_orbit_coupling_included": true, "bare_ionisation_energy_eV": 6.23, "bare_electron_affinity_eV": 3.57}, "film": {"formula": "Rh2S3", "space_group": "Pbcn", "lattice_lengths_A": [8.486, 5.989, 6.145], "face": "(100)", "cells_in_the_ending": 1, "outer_planes_before_relaxing": "S₂, Rh₂ at 0.4 Å, S₂ at 1.3 Å, Rh₂ at 2.2 Å", "on_the_relaxed_bare_face": "each element's outermost atom lies at a depth of 0.0 Å for S and 0.5 Å for Rh", "note": "The lattice lengths are the unstrained crystal's, and the bare levels the strained film's.", "hse06_gap_eV": 1.14, "r2scan_rvv10_gap_without_spin_orbit_coupling_eV": 0.46, "spin_orbit_coupling_included": true, "bare_ionisation_energy_eV": 5.7, "bare_electron_affinity_eV": 4.55}, "fit": "2 cells of Rh₂S₃(100) on 3 of YCuS₂(100), with [001] along [001], in 73.4 Å² and 192 atoms; the film is strained by +1.4% and −1.6% in the plane and +0.3% along its normal", "values": {"valence_offset_eV": 0.28, "conduction_offset_eV": -1.22, "work_of_separation_J_per_m2": 0.73, "shortest_distance_across_A": 2.1, "interface_dipole_eV": -0.25, "alignment": "straddling (type I), with the lower conduction edge in Rh₂S₃ and the higher valence edge in Rh₂S₃"}, "standard_errors": {}, "definitions": {"valence_offset_eV": "The film's valence edge less the substrate's.", "conduction_offset_eV": "The film's conduction edge less the substrate's.", "work_of_separation_J_per_m2": "The energy to part the interface into two relaxed slabs, with the film still strained.", "shortest_distance_across_A": "The shortest distance between an atom of the substrate and one of the film.", "interface_dipole_eV": "How far joining raises the film's levels against the substrate's, from where a common vacuum level puts them."}, "search": ["the learned potential PET-MAD, with D3's dispersion, relaxed 32 placings, and has a work of separation of 0.86 J/m² for this one", "YCuS₂ ends, before relaxing and in one cell of its face, in S, Y at 0.9 Å, CuS at 2.2 Å", "Rh₂S₃ ends, before relaxing and in one cell of its face, in S₂, Rh₂ at 0.4 Å, S₂ at 1.3 Å, Rh₂ at 2.2 Å"], "other_endings": [], "bonding": "shortest distance across 2.10 Å (S–S, the film's atom first); contacts within 1.17 times their covalent radii and 0.7 Å of both atoms' shortest: S–S 1.4 per nm² at 2.10 Å, Rh–S 2.7 per nm² at 2.38–2.44 Å, S–Y 6.8 per nm² at 2.69–3.10 Å, Rh–Y 1.4 per nm² at 2.97 Å", "structure": {"cell_A": [[0.0, 6.229, 0.0], [-11.79, 0.0, 0.0], [0.0, 0.0, 57.6]], "symbols": "S Y Cu S S Cu Y S S Y Cu S S Cu Y S S Y Cu S S Cu Y S S Y Cu S S Cu Y S S Y Cu S S Cu Y S S Y Cu S S Cu Y S S Y Cu S S Cu Y S S Y Cu S S Cu Y S S Y Cu S S Cu Y S S S Rh Rh S S Rh Rh S S S S Rh Rh S S Rh Rh S S S S Rh Rh S S Rh Rh S S S S Rh Rh S S Rh Rh S S S S Rh Rh S S Rh Rh S S S S Rh Rh S S Rh Rh S S S S Rh Rh S S Rh Rh S S S S Rh Rh S S Rh Rh S S S S Rh Rh S S Rh Rh S S S S Rh Rh S S Rh Rh S S S S Rh Rh S S Rh Rh S S S S Rh Rh S S Rh Rh S S", "substrate_atoms": 72, "positions_from_the_learned_potential_A": [[-4.91, 4.71, 6.7], [-6.87, 6.04, 7.76], [-4.9, 3.86, 8.81], [-4.91, 1.51, 8.91], [-6.88, 4.64, 10.02], [-6.88, 2.31, 10.03], [-4.91, 6.21, 11.24], [-6.88, 1.49, 12.18], [-4.91, 4.61, 13.41], [-6.88, 3.09, 14.35], [-4.91, 5.46, 15.52], [-4.91, 1.57, 15.63], [-6.88, 4.66, 16.65], [-6.88, 0.77, 16.76], [-4.91, 3.14, 17.93], [-6.88, 1.62, 18.87], [-4.91, 4.74, 20.1], [-6.9, 0.04, 21.07], [-4.88, 3.85, 22.19], [-4.91, 1.51, 22.43], [-6.86, 4.75, 23.38], [-6.92, 2.46, 23.14], [-5.14, 0.33, 24.95], [-7.54, 1.52, 25.12], [-0.98, 4.71, 6.7], [-2.94, 6.04, 7.76], [-0.97, 3.86, 8.81], [-0.98, 1.51, 8.91], [-2.95, 4.64, 10.02], [-2.95, 2.31, 10.03], [-0.98, 6.21, 11.24], [-2.95, 1.49, 12.18], [-0.98, 4.61, 13.41], [-2.95, 3.09, 14.35], [-0.98, 5.46, 15.52], [-0.98, 1.57, 15.63], [-2.95, 4.66, 16.65], [-2.95, 0.77, 16.76], [-0.98, 3.14, 17.93], [-2.95, 1.62, 18.87], [-0.98, 4.74, 20.1], [-2.96, 0.01, 21.05], [-0.99, 3.87, 22.21], [-0.95, 1.52, 22.26], [-3.03, 4.7, 23.38], [-2.85, 2.39, 23.31], [-1.03, 6.07, 24.53], [-2.79, 1.53, 25.41], [-8.84, 4.71, 6.7], [-10.8, 6.04, 7.76], [-8.83, 3.86, 8.81], [-8.84, 1.51, 8.91], [-10.81, 4.64, 10.02], [-10.81, 2.31, 10.03], [-8.84, 6.21, 11.24], [-10.81, 1.49, 12.18], [-8.84, 4.61, 13.41], [-10.81, 3.09, 14.35], [-8.84, 5.46, 15.52], [-8.84, 1.57, 15.63], [-10.81, 4.66, 16.65], [-10.81, 0.77, 16.76], [-8.84, 3.14, 17.93], [-10.81, 1.62, 18.87], [-8.84, 4.74, 20.1], [-10.78, 0.03, 21.04], [-8.84, 3.93, 22.22], [-8.87, 1.6, 22.14], [-10.76, 4.65, 23.38], [-10.77, 2.34, 23.29], [-8.78, 5.42, 25.26], [-10.65, 1.29, 25.31], [-3.67, 5.18, 50.9], [-2.39, 2.06, 50.9], [-4.4, 1.1, 50.38], [-1.66, 4.22, 50.38], [-0.42, 6.02, 49.65], [-5.64, 2.9, 49.65], [-1.56, 1.58, 48.69], [-4.5, 4.69, 48.69], [-2.4, 3.81, 48.27], [-3.65, 0.69, 48.27], [-0.73, 0.71, 46.66], [-5.32, 3.83, 46.66], [-1.54, 4.7, 46.28], [-4.51, 1.59, 46.28], [-2.74, 2.95, 45.37], [-3.31, 6.07, 45.37], [-4.51, 4.31, 44.46], [-1.54, 1.2, 44.46], [-5.31, 2.07, 44.08], [-0.74, 5.18, 44.08], [-3.69, 5.18, 42.4], [-2.36, 2.07, 42.4], [-4.49, 1.2, 42.02], [-1.56, 4.31, 42.02], [-0.36, 6.07, 41.11], [-5.69, 2.95, 41.11], [-1.56, 1.59, 40.2], [-4.49, 4.71, 40.2], [-2.37, 3.83, 39.82], [-3.68, 0.72, 39.82], [-0.74, 0.72, 38.15], [-5.31, 3.83, 38.15], [-1.54, 4.71, 37.76], [-4.51, 1.59, 37.77], [-2.74, 2.95, 36.86], [-3.31, 6.07, 36.86], [-4.51, 4.31, 35.95], [-1.54, 1.2, 35.95], [-5.31, 2.07, 35.57], [-0.74, 5.18, 35.57], [-3.69, 5.18, 33.89], [-2.36, 2.07, 33.89], [-4.49, 1.2, 33.51], [-1.56, 4.31, 33.51], [-0.36, 6.07, 32.6], [-5.69, 2.95, 32.6], [-1.56, 1.58, 31.69], [-4.49, 4.7, 31.7], [-2.37, 3.82, 31.32], [-3.68, 0.71, 31.34], [-0.74, 0.7, 29.66], [-5.37, 3.8, 29.72], [-1.54, 4.67, 29.31], [-4.54, 1.55, 29.34], [-2.76, 2.91, 28.43], [-3.38, 5.97, 28.4], [-4.54, 4.15, 27.58], [-1.65, 1.11, 27.52], [-5.32, 2.02, 27.15], [-0.77, 5.14, 27.03], [-9.57, 5.18, 50.9], [-8.28, 2.06, 50.9], [-10.3, 1.1, 50.38], [-7.55, 4.22, 50.38], [-6.31, 6.02, 49.65], [-11.54, 2.9, 49.65], [-7.46, 1.58, 48.69], [-10.39, 4.69, 48.69], [-8.3, 3.81, 48.27], [-9.55, 0.69, 48.27], [-6.63, 0.71, 46.66], [-11.21, 3.83, 46.66], [-7.43, 4.7, 46.28], [-10.41, 1.59, 46.28], [-8.64, 2.95, 45.37], [-9.21, 6.07, 45.37], [-10.4, 4.31, 44.46], [-7.44, 1.2, 44.46], [-11.21, 2.07, 44.08], [-6.64, 5.18, 44.08], [-9.59, 5.18, 42.4], [-8.26, 2.07, 42.4], [-10.38, 1.2, 42.02], [-7.46, 4.31, 42.02], [-6.26, 6.07, 41.11], [-11.58, 2.95, 41.11], [-7.45, 1.59, 40.2], [-10.39, 4.71, 40.2], [-8.26, 3.83, 39.82], [-9.58, 0.72, 39.82], [-6.63, 0.72, 38.15], [-11.21, 3.83, 38.15], [-7.44, 4.71, 37.76], [-10.4, 1.59, 37.77], [-8.64, 2.95, 36.86], [-9.21, 6.07, 36.86], [-10.4, 4.31, 35.95], [-7.44, 1.2, 35.95], [-11.21, 2.07, 35.57], [-6.64, 5.18, 35.57], [-9.59, 5.18, 33.89], [-8.26, 2.07, 33.89], [-10.38, 1.2, 33.51], [-7.46, 4.31, 33.51], [-6.26, 6.07, 32.6], [-11.58, 2.95, 32.6], [-7.46, 1.58, 31.68], [-10.38, 4.7, 31.69], [-8.26, 3.83, 31.28], [-9.58, 0.72, 31.28], [-6.66, 0.69, 29.68], [-11.23, 3.79, 29.72], [-7.44, 4.69, 29.25], [-10.42, 1.57, 29.22], [-8.62, 2.91, 28.26], [-9.27, 5.99, 28.25], [-10.47, 4.21, 27.46], [-7.4, 1.13, 27.47], [-11.39, 2.13, 27.08], [-6.57, 5.12, 26.93]], "relaxed_positions_A": [[-4.91, 4.71, 6.7], [-6.87, 6.04, 7.76], [-4.9, 3.86, 8.81], [-4.91, 1.51, 8.91], [-6.88, 4.64, 10.02], [-6.88, 2.31, 10.03], [-4.91, 6.21, 11.24], [-6.88, 1.49, 12.18], [-4.91, 4.61, 13.41], [-6.88, 3.09, 14.35], [-4.91, 5.46, 15.52], [-4.91, 1.57, 15.63], [-6.88, 4.66, 16.65], [-6.88, 0.77, 16.76], [-4.91, 3.14, 17.93], [-6.88, 1.62, 18.87], [-4.91, 4.74, 20.1], [-6.9, 0.04, 21.07], [-4.91, 3.86, 22.2], [-4.91, 1.53, 22.44], [-6.86, 4.76, 23.39], [-6.92, 2.48, 23.15], [-5.09, 0.29, 24.92], [-7.5, 1.52, 25.16], [-0.98, 4.71, 6.7], [-2.94, 6.04, 7.76], [-0.97, 3.86, 8.81], [-0.98, 1.51, 8.91], [-2.95, 4.64, 10.02], [-2.95, 2.31, 10.03], [-0.98, 6.21, 11.24], [-2.95, 1.49, 12.18], [-0.98, 4.61, 13.41], [-2.95, 3.09, 14.35], [-0.98, 5.46, 15.52], [-0.98, 1.57, 15.63], [-2.95, 4.66, 16.65], [-2.95, 0.77, 16.76], [-0.98, 3.14, 17.93], [-2.95, 1.62, 18.87], [-0.98, 4.74, 20.1], [-2.96, 0.01, 21.05], [-0.99, 3.84, 22.19], [-0.97, 1.51, 22.27], [-3.06, 4.71, 23.41], [-2.86, 2.41, 23.29], [-1.04, 6.03, 24.54], [-2.74, 1.54, 25.41], [-8.84, 4.71, 6.7], [-10.8, 6.04, 7.76], [-8.83, 3.86, 8.81], [-8.84, 1.51, 8.91], [-10.81, 4.64, 10.02], [-10.81, 2.31, 10.03], [-8.84, 6.21, 11.24], [-10.81, 1.49, 12.18], [-8.84, 4.61, 13.41], [-10.81, 3.09, 14.35], [-8.84, 5.46, 15.52], [-8.84, 1.57, 15.63], [-10.81, 4.66, 16.65], [-10.81, 0.77, 16.76], [-8.84, 3.14, 17.93], [-10.81, 1.62, 18.87], [-8.84, 4.74, 20.1], [-10.77, 0.03, 21.03], [-8.83, 3.92, 22.2], [-8.86, 1.59, 22.17], [-10.77, 4.66, 23.36], [-10.77, 2.34, 23.23], [-8.82, 5.45, 25.24], [-10.68, 1.33, 25.27], [-3.67, 5.18, 50.93], [-2.39, 2.06, 50.93], [-4.4, 1.1, 50.42], [-1.66, 4.22, 50.42], [-0.42, 6.02, 49.69], [-5.64, 2.91, 49.69], [-1.56, 1.58, 48.72], [-4.49, 4.7, 48.72], [-2.4, 3.81, 48.31], [-3.65, 0.7, 48.31], [-0.73, 0.72, 46.69], [-5.32, 3.83, 46.69], [-1.54, 4.7, 46.32], [-4.51, 1.59, 46.32], [-2.74, 2.95, 45.4], [-3.31, 6.07, 45.41], [-4.51, 4.31, 44.49], [-1.54, 1.2, 44.5], [-5.31, 2.07, 44.12], [-0.74, 5.19, 44.11], [-3.69, 5.19, 42.44], [-2.36, 2.07, 42.44], [-4.49, 1.2, 42.06], [-1.56, 4.31, 42.06], [-0.36, 6.07, 41.15], [-5.69, 2.95, 41.15], [-1.56, 1.6, 40.24], [-4.49, 4.71, 40.24], [-2.37, 3.83, 39.86], [-3.68, 0.72, 39.86], [-0.74, 0.72, 38.18], [-5.31, 3.83, 38.18], [-1.54, 4.71, 37.8], [-4.51, 1.59, 37.81], [-2.74, 2.95, 36.89], [-3.31, 6.07, 36.9], [-4.51, 4.31, 35.98], [-1.54, 1.2, 35.99], [-5.31, 2.07, 35.61], [-0.74, 5.19, 35.6], [-3.69, 5.19, 33.93], [-2.36, 2.07, 33.93], [-4.49, 1.2, 33.55], [-1.56, 4.31, 33.55], [-0.36, 6.07, 32.64], [-5.69, 2.95, 32.64], [-1.55, 1.59, 31.73], [-4.49, 4.72, 31.73], [-2.37, 3.83, 31.35], [-3.66, 0.71, 31.37], [-0.72, 0.7, 29.68], [-5.35, 3.82, 29.75], [-1.54, 4.7, 29.31], [-4.52, 1.57, 29.35], [-2.74, 2.92, 28.44], [-3.37, 6.0, 28.4], [-4.53, 4.15, 27.59], [-1.63, 1.13, 27.54], [-5.31, 2.03, 27.16], [-0.74, 5.15, 27.07], [-9.57, 5.18, 50.93], [-8.28, 2.06, 50.93], [-10.3, 1.1, 50.42], [-7.55, 4.22, 50.42], [-6.31, 6.02, 49.69], [-11.54, 2.91, 49.69], [-7.46, 1.58, 48.72], [-10.39, 4.7, 48.72], [-8.3, 3.81, 48.31], [-9.55, 0.7, 48.31], [-6.63, 0.72, 46.69], [-11.21, 3.83, 46.69], [-7.43, 4.7, 46.32], [-10.41, 1.59, 46.32], [-8.64, 2.95, 45.4], [-9.2, 6.07, 45.41], [-10.4, 4.31, 44.49], [-7.44, 1.2, 44.5], [-11.2, 2.07, 44.12], [-6.63, 5.19, 44.11], [-9.59, 5.19, 42.44], [-8.25, 2.07, 42.44], [-10.38, 1.2, 42.06], [-7.46, 4.31, 42.06], [-6.26, 6.07, 41.15], [-11.58, 2.95, 41.15], [-7.45, 1.6, 40.24], [-10.39, 4.71, 40.24], [-8.26, 3.83, 39.86], [-9.58, 0.72, 39.86], [-6.63, 0.72, 38.18], [-11.21, 3.83, 38.18], [-7.44, 4.71, 37.8], [-10.4, 1.59, 37.81], [-8.64, 2.95, 36.89], [-9.2, 6.07, 36.9], [-10.4, 4.31, 35.98], [-7.44, 1.2, 35.99], [-11.2, 2.07, 35.61], [-6.63, 5.19, 35.6], [-9.59, 5.19, 33.93], [-8.25, 2.07, 33.93], [-10.38, 1.2, 33.55], [-7.46, 4.31, 33.55], [-6.26, 6.07, 32.64], [-11.58, 2.95, 32.64], [-7.46, 1.59, 31.73], [-10.39, 4.71, 31.75], [-8.28, 3.82, 31.31], [-9.57, 0.71, 31.3], [-6.66, 0.7, 29.71], [-11.22, 3.81, 29.76], [-7.44, 4.7, 29.27], [-10.39, 1.58, 29.22], [-8.62, 2.92, 28.26], [-9.25, 6.01, 28.26], [-10.42, 4.24, 27.43], [-7.38, 1.14, 27.51], [-11.36, 2.16, 27.07], [-6.57, 5.13, 26.96]], "largest_force_eV_per_A": 0.021}, "notes_on_the_results": {"warnings": ["The joined cell has next to no gap in r²SCAN, so the offsets depend on how the states there are filled."]}, "run_times": ["structure search with the learned potential PET-MAD and D3 (192 atoms): 384 s on 16 vCPUs (AMD EPYC).", "r²SCAN+rVV10 potentials and edges of a bulk crystal in our DFT code, 2 runs (16 to 20 atoms): 5 to 7 s each on 16 vCPUs (AMD EPYC).", "HSE06 band edges of a bulk crystal in our DFT code (16 atoms): 10 s on 16 vCPUs (AMD EPYC).", "HSE06 band edges of a bulk crystal in our DFT code (20 atoms): 10 s on 60 vCPUs (AMD EPYC).", "r²SCAN+rVV10 relaxation of a slab in our DFT code, 3 runs (72 to 192 atoms): 161 to 1,891 s each on 16 vCPUs (AMD EPYC, Intel Xeon).", "r²SCAN+rVV10 single point of a slab in our DFT code, 3 runs (72 to 192 atoms): 31 to 290 s each on 16 vCPUs (AMD EPYC, Intel Xeon)."]}